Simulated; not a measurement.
{"series": "Wet etching by OH⁻, with 3 further water molecules: Cd(OH)(H₂O)₂ bound to a chalcogen", "what_changes": "the group that leaves", "about": "These values are gathered from the members' own records, and the series may have further members that aren't given here. A pair of members is compared in the methods that have both. The methods disagree on it if two put it in opposite orders, each by more than any stated margin, and it's otherwise too close to tell if one is within that margin. Signs are counted likewise. A percentage is null where the mean size is within the margin. Agreement between methods doesn't show that they're right.", "quantities": [{"quantity": "the free-energy barrier at 25 °C, in kJ/mol, as the largest rise from the separate reactants, their complex or an intermediate", "methods_and_checks": ["Each cluster is a free molecule, whose name gives the bond that breaks after a dash, or as atoms 1 and 2 of its SMILES, and one step's rate isn't a film's etch rate. The functionals' values are def2-TZVPD single points by PySCF 2.15.1, in SMD water unless another continuum is named, on B3LYP-D4's structures, which a learned potential proposed, and with B3LYP-D4's vibrations. Any CCSD(T) is Psi4 1.11's DLPNO, with MP2's correction to the basis limit and ωB97M-V's solvation. The separate reactants are the cluster alone, and the etchant with its waters, each at 1 mol/L but for water, which is pure. Every method's barrier is along the path whose top is the lowest found by ωB97M-V, though it may start from a minimum beside that path, and every method's highest free energy is on that same path, which needn't be the lowest by the other methods. These calculations missed their check against measurements. ωB97M-V's barriers are 13 kJ/mol (17%) off on average for molecules in water, and order 49 of 53 clearly different pairs rightly, but its differences are about as far off as the measured ones are large. Against films' etch rates it's 27 kJ/mol (30%) off for Si, Ge and their compounds, and 44 (54%) too low for metals' oxides. It orders only 24 of 35 clear pairs of films rightly, and wrongly makes nitride faster than silica in dilute HF, and Ge slower than Si in H₂O₂.", "A metal starts with at most four neighbours here, fewer than it has in many solids, and so may react far more easily than its film. Its levels include its uptake of water, which is taken to be fast, so they aren't like for like with a nonmetal's. It can take up only the case's own few waters, which it shares with any second metal, so it may still have too few.", "Water's own path also runs in such a bath, so a barrier above water's doesn't mean that this etchant slows the step."], "members": [{"member": "Cd(OH)(H₂O)₂–SH", "note": "Hydrolysis.", "ωB97M-V": 60.8, "PBE0-D3(BJ)": 61.8, "r²SCAN-D4": 61.6, "LC-ωPBE-D3(BJ)": 59.7, "ωB97M-V in C-PCM": 68.1}, {"member": "Cd(OH)(H₂O)₂–SeH", "note": "Hydrolysis.", "ωB97M-V": 57.8, "PBE0-D3(BJ)": 62.1, "r²SCAN-D4": 61.6, "LC-ωPBE-D3(BJ)": 57.3, "ωB97M-V in C-PCM": 72.0}, {"member": "Cd(OH)(H₂O)₂–TeH", "note": "Hydrolysis. Its record lists a doubt.", "ωB97M-V": 56.0, "PBE0-D3(BJ)": 58.4, "r²SCAN-D4": 60.3, "LC-ωPBE-D3(BJ)": 52.5, "ωB97M-V in C-PCM": 68.7}], "agreement": {"margin": 4.0, "all methods": {"on_each_member's_sign": {"agree": 3, "disagree": 0}, "on_each_pair's_order": {"agree": 0, "disagree": 0, "too_close_to_tell": 3}}, "PBE0-D3(BJ) against ωB97M-V": {"on_each_member's_sign": {"agree": 3, "disagree": 0}, "on_each_pair's_order": {"agree": 0, "disagree": 0, "too_close_to_tell": 3}, "mean_difference": 2.57, "mean_absolute_difference_as_percent_of_the_mean_size": 4.4, "mean_absolute_difference_in_changes_between_members_as_percent_of_their_mean_size": null}, "r²SCAN-D4 against ωB97M-V": {"on_each_member's_sign": {"agree": 3, "disagree": 0}, "on_each_pair's_order": {"agree": 0, "disagree": 0, "too_close_to_tell": 3}, "mean_difference": 2.97, "mean_absolute_difference_as_percent_of_the_mean_size": 5.1, "mean_absolute_difference_in_changes_between_members_as_percent_of_their_mean_size": null}, "LC-ωPBE-D3(BJ) against ωB97M-V": {"on_each_member's_sign": {"agree": 3, "disagree": 0}, "on_each_pair's_order": {"agree": 1, "disagree": 0, "too_close_to_tell": 2}, "mean_difference": -1.7, "mean_absolute_difference_as_percent_of_the_mean_size": 2.9, "mean_absolute_difference_in_changes_between_members_as_percent_of_their_mean_size": null}, "ωB97M-V in C-PCM against ωB97M-V": {"on_each_member's_sign": {"agree": 3, "disagree": 0}, "on_each_pair's_order": {"agree": 0, "disagree": 0, "too_close_to_tell": 3}, "mean_difference": 11.4, "mean_absolute_difference_as_percent_of_the_mean_size": 19.6, "mean_absolute_difference_in_changes_between_members_as_percent_of_their_mean_size": null}}}, {"quantity": "the path's highest free energy above the separate reactants at 25 °C, in kJ/mol", "methods_and_checks": ["Each cluster is a free molecule, whose name gives the bond that breaks after a dash, or as atoms 1 and 2 of its SMILES, and one step's rate isn't a film's etch rate. The functionals' values are def2-TZVPD single points by PySCF 2.15.1, in SMD water unless another continuum is named, on B3LYP-D4's structures, which a learned potential proposed, and with B3LYP-D4's vibrations. Any CCSD(T) is Psi4 1.11's DLPNO, with MP2's correction to the basis limit and ωB97M-V's solvation. The separate reactants are the cluster alone, and the etchant with its waters, each at 1 mol/L but for water, which is pure. Every method's barrier is along the path whose top is the lowest found by ωB97M-V, though it may start from a minimum beside that path, and every method's highest free energy is on that same path, which needn't be the lowest by the other methods. These calculations missed their check against measurements. ωB97M-V's barriers are 13 kJ/mol (17%) off on average for molecules in water, and order 49 of 53 clearly different pairs rightly, but its differences are about as far off as the measured ones are large. Against films' etch rates it's 27 kJ/mol (30%) off for Si, Ge and their compounds, and 44 (54%) too low for metals' oxides. It orders only 24 of 35 clear pairs of films rightly, and wrongly makes nitride faster than silica in dilute HF, and Ge slower than Si in H₂O₂.", "A metal starts with at most four neighbours here, fewer than it has in many solids, and so may react far more easily than its film. Its levels include its uptake of water, which is taken to be fast, so they aren't like for like with a nonmetal's. It can take up only the case's own few waters, which it shares with any second metal, so it may still have too few.", "Water's own path also runs in such a bath, so a barrier above water's doesn't mean that this etchant slows the step."], "members": [{"member": "Cd(OH)(H₂O)₂–SH", "ωB97M-V": 44.3, "PBE0-D3(BJ)": 42.0, "r²SCAN-D4": 35.5, "LC-ωPBE-D3(BJ)": 50.4, "ωB97M-V in C-PCM": 24.4}, {"member": "Cd(OH)(H₂O)₂–SeH", "ωB97M-V": 37.7, "PBE0-D3(BJ)": 38.4, "r²SCAN-D4": 31.2, "LC-ωPBE-D3(BJ)": 44.0, "ωB97M-V in C-PCM": 24.4}, {"member": "Cd(OH)(H₂O)₂–TeH", "ωB97M-V": 38.6, "PBE0-D3(BJ)": 37.3, "r²SCAN-D4": 32.4, "LC-ωPBE-D3(BJ)": 41.5, "ωB97M-V in C-PCM": 23.1}], "agreement": {"margin": 4.0, "all methods": {"on_each_member's_sign": {"agree": 3, "disagree": 0}, "on_each_pair's_order": {"agree": 0, "disagree": 0, "too_close_to_tell": 3}}, "PBE0-D3(BJ) against ωB97M-V": {"on_each_member's_sign": {"agree": 3, "disagree": 0}, "on_each_pair's_order": {"agree": 1, "disagree": 0, "too_close_to_tell": 2}, "mean_difference": -0.967, "mean_absolute_difference_as_percent_of_the_mean_size": 3.6, "mean_absolute_difference_in_changes_between_members_as_percent_of_their_mean_size": 45.5}, "r²SCAN-D4 against ωB97M-V": {"on_each_member's_sign": {"agree": 3, "disagree": 0}, "on_each_pair's_order": {"agree": 1, "disagree": 0, "too_close_to_tell": 2}, "mean_difference": -7.17, "mean_absolute_difference_as_percent_of_the_mean_size": 17.8, "mean_absolute_difference_in_changes_between_members_as_percent_of_their_mean_size": 39.4}, "LC-ωPBE-D3(BJ) against ωB97M-V": {"on_each_member's_sign": {"agree": 3, "disagree": 0}, "on_each_pair's_order": {"agree": 2, "disagree": 0, "too_close_to_tell": 1}, "mean_difference": 5.1, "mean_absolute_difference_as_percent_of_the_mean_size": 12.7, "mean_absolute_difference_in_changes_between_members_as_percent_of_their_mean_size": 51.5}, "ωB97M-V in C-PCM against ωB97M-V": {"on_each_member's_sign": {"agree": 3, "disagree": 0}, "on_each_pair's_order": {"agree": 0, "disagree": 0, "too_close_to_tell": 3}, "mean_difference": -16.2, "mean_absolute_difference_as_percent_of_the_mean_size": 40.4, "mean_absolute_difference_in_changes_between_members_as_percent_of_their_mean_size": 100.0}}}]}